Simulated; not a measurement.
{"series": "Competing phases: perovskite CaTiO₃ with 2 K for Ca in 8 formula units, made neutral, with its cations in a quasi-random order, stress-free", "what_changes": "what makes it neutral", "about": "These values are gathered from the members' own records, and the series may have further members that aren't given here. A pair of members is compared in the methods that have both. The methods disagree on it if two put it in opposite orders, each by more than any stated margin, and it's otherwise too close to tell if one is within that margin. Signs are counted likewise. A percentage is null where the mean size is within the margin. Agreement between methods doesn't show that they're right.", "quantities": [{"quantity": "its energy over the compounds into which it could split, in meV per formula unit", "methods_and_checks": ["DFT in VASP at 0 K, in small ordered cells, from structures that the learned potential PET-MAD proposed. Each functional has its own relaxations, but for HSE06, which is on the r²SCAN+rVV10 structures. For such cells it has no check against measurements. A doped cell is one arrangement in one shape of cell, either of which can decide the sign of a change."], "members": [{"member": "2 Nb for Ti", "note": "As the cell repeats, its added K and Nb atoms form endless rows of sites under 4 Å apart. ", "r²SCAN+rVV10": 112.2, "PBEsol": 105.8, "LDA": 117.5, "HSE06": 104.7}, {"member": "2 Ta for Ti", "note": "As the cell repeats, its added K and Ta atoms form endless rows of sites under 4 Å apart. ", "r²SCAN+rVV10": 113.4, "PBEsol": 110.0, "LDA": 125.9, "HSE06": 99.2}], "agreement": {"margin": 1.5, "all methods": {"on_each_member's_sign": {"agree": 2, "disagree": 0}, "on_each_pair's_order": {"agree": 0, "disagree": 1}}, "PBEsol against r²SCAN+rVV10": {"on_each_member's_sign": {"agree": 2, "disagree": 0}, "on_each_pair's_order": {"agree": 0, "disagree": 0, "too_close_to_tell": 1}, "mean_difference": -4.9, "mean_absolute_difference_as_percent_of_the_mean_size": 4.3, "mean_absolute_difference_in_changes_between_members_as_percent_of_their_mean_size": null}, "LDA against r²SCAN+rVV10": {"on_each_member's_sign": {"agree": 2, "disagree": 0}, "on_each_pair's_order": {"agree": 0, "disagree": 0, "too_close_to_tell": 1}, "mean_difference": 8.9, "mean_absolute_difference_as_percent_of_the_mean_size": 7.9, "mean_absolute_difference_in_changes_between_members_as_percent_of_their_mean_size": null}, "HSE06 against r²SCAN+rVV10": {"on_each_member's_sign": {"agree": 2, "disagree": 0}, "on_each_pair's_order": {"agree": 0, "disagree": 0, "too_close_to_tell": 1}, "mean_difference": -10.9, "mean_absolute_difference_as_percent_of_the_mean_size": 9.6, "mean_absolute_difference_in_changes_between_members_as_percent_of_their_mean_size": null}}}]}